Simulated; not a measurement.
{"material": "I4/mcm Co₂B(101) on Fd-3m Si(110)", "family": "metals on semiconductors and insulators", "design": {"substrate": "Si", "film": "Co2B", "fit": 1}, "method": "One abrupt interface between two stoichiometric slabs in vacuum, at 0 K, with the film strained to the substrate. Indices are on the axes of each space group's standard setting. Each crystal was relaxed beforehand in r²SCAN+rVV10 in VASP. The learned potential PET-MAD ranked its faces and endings, and with D3 chose the arrangement, and but for magnetic metals and some other magnets set the film's thinning and inner displacements and each slab's far face, which DFT holds as they are. r²SCAN+rVV10 in our DFT code (PAW, 480 eV, dipole correction) relaxed up to 6 Å on each side of the interface, and the same atoms of each slab alone, for up to three pairs of endings. The values are those of the pair with the highest work of separation less the cost of its two cuts, which is the potential's less what the bare slabs gain in DFT. Band edges are those of the unstrained bulk crystals in HSE06, plus any spin–orbit shift from r²SCAN in VASP, lined up by the atoms' potentials in each slab's middle, and followed to the interface along any field there.", "check_against_measurements": {"summary": "The barriers were compared with published measurements on 249 pairs, whatever face was measured and with a pair's two barriers related by its measured gap, and were 0.45 eV off for electrons and 0.53 for holes (root mean square), with the largest misses on wide gaps. Their differences between two substrates under one metal beat predicting none, though for electrons only narrowly without the gaps of over 5 eV, but those between two metals on one substrate didn't: they were 0.44 eV off against 0.38, though 70% of those measured at 0.2 eV or more had the right sign. The works were compared with those of 62 pairs, mostly from liquid drops on ceramics or glass and then raised by 28% (the median by which the solid metals' calculated surface energies exceed their liquids' measured surface tensions), and were 0.76 J/m² too high on average, most of all on nitrides, SiC and diamond, and their differences were worse than predicting none (1.04 against 0.54 J/m²). The dipole is unchecked. Where two metals' barriers were calculated to differ by 0.65 eV or more, the measured difference was typically a third of that, so a ranking of metals is the calculation's, and may not hold in real contacts. The 25 electron barriers that were calculated at 0.6 eV or less, with 1.5 eV or more for holes, were 0.5 eV too low on average. About a fifth of the library was added after this comparison: most of its magnets, ordered alloys and semimetals, every crystal of over 24 atoms, and those with Pr, Nd or a noble gas. Eleven electron barriers with those metals, seven of them Cr's, were then 0.77 eV off, or 0.43 without Cr on BN, which was 2.2 eV too low. Three more were stopped unfinished.", "properties": {"electron barrier": {"bar": "missed, with an error in a change of substrate of 0.63 eV, against a bar of 0.40 and 1.31 for predicting no change", "least_change_taken_as_resolved": "0.65 eV"}, "hole barrier": {"bar": "missed, with an error in a change of substrate of 0.80 eV, against a bar of 0.40 and 1.71 for predicting no change", "least_change_taken_as_resolved": "0.8 eV"}}, "failed": {"a barrier's change between two metals on one substrate": "an error of 0.44 eV, against a bar of 0.40 and 0.38 for predicting no change", "work of separation": "an error in a change of 1.04 J/m², against a bar of 0.45 and 0.54 for predicting no change"}}, "known_limit": "Against measurements of liquid metals on crystals with a gap, this method's works of separation did worse than predicting no change. They are those of ideal, clean faces, and can be many times the measured ones, above all on diamond, SiC and nitrides. Our DFT code often warns that a k-mesh, which is shifted off Γ, lacks the crystal's symmetry. For 107 bulk crystals with that warning, the HSE06 gaps were within 0.1 eV of VASP's. Its effect on the slabs is untested.", "warnings": ["Nothing tests how far the two crystals would react in time, or whether this interface could be grown. Other faces, endings or oxygen contents can give very different values."], "caution": "Some of these results are doubtful; see the notes after them.", "substrate": {"formula": "Si", "space_group": "Fd-3m", "lattice_lengths_A": [5.431, 5.431, 5.431], "face": "(110)", "cells_in_the_ending": 1, "outer_planes_before_relaxing": "Si₂, Si₂ at 1.9 Å", "hse06_gap_eV": 1.12, "r2scan_rvv10_gap_without_spin_orbit_coupling_eV": 0.72, "spin_orbit_coupling_included": false, "bare_ionisation_energy_eV": 5.53, "bare_electron_affinity_eV": 4.42}, "film": {"formula": "Co2B", "space_group": "I4/mcm", "lattice_lengths_A": [4.914, 4.914, 4.244], "face": "(101)", "cells_in_the_ending": 1, "outer_planes_before_relaxing": "CoB, Co at 0.5 Å, CoB at 1.7 Å, Co at 2.1 Å", "on_the_relaxed_bare_face": "each element's outermost atom lies at a depth of 0.0 Å for Co and 0.3 Å for B", "note": "The lattice lengths are the unstrained crystal's, and the bare levels the strained film's.", "bare_work_function_eV": 4.6}, "fit": "4 cells of Co₂B(101) on 3 of Si(110), with [10-1] along [1-1-2], in 62.6 Å² and 162 atoms; the film is strained by +2.5% and −4.3% in the plane and +1.0% along its normal", "values": {"electron_barrier_eV": 0.65, "hole_barrier_eV": 0.47, "work_of_separation_J_per_m2": 3.76, "shortest_distance_across_A": 2.01, "interface_dipole_eV": -0.46}, "standard_errors": {}, "definitions": {"electron_barrier_eV": "The substrate's conduction edge less the Fermi level.", "hole_barrier_eV": "The Fermi level less the substrate's valence edge.", "work_of_separation_J_per_m2": "The energy to part the interface into two relaxed slabs, with the film still strained.", "shortest_distance_across_A": "The shortest distance between an atom of the substrate and one of the film.", "interface_dipole_eV": "How far joining raises the film's levels against the substrate's, from where a common vacuum level puts them."}, "search": ["the learned potential PET-MAD, with D3's dispersion, relaxed 32 placings, and has a work of separation of 3.65 J/m² for this one", "Si ends, before relaxing and in one cell of its face, in Si₂, Si₂ at 1.9 Å", "Co₂B ends, before relaxing and in one cell of its face, in CoB, Co at 0.5 Å, CoB at 1.7 Å, Co at 2.1 Å", "the far face of Si, away from the interface, is capped with hydrogen, which the count of atoms includes", "the potential has no spin, and was given Ni in place of Co", "in the search, ferromagnetic Co₂B kept its bulk's structure throughout"], "other_endings": [], "bonding": "shortest distance across 2.01 Å (B–Si, the film's atom first); contacts within 1.17 times their covalent radii and 0.7 Å of both atoms' shortest: B–Si 4.8 per nm² at 2.01–2.11 Å, Co–Si 35.2 per nm² at 2.21–2.73 Å", "structure": {"cell_A": [[3.84, 5.431, 0.0], [-7.681, 5.431, 0.0], [0.0, 0.0, 48.0]], "symbols": "Si Si Si Si Si Si Si Si Si Si Si Si Si Si Si Si Si Si Si Si Si Si Si Si H H Si Si Si Si Si Si Si Si Si Si Si Si Si Si Si Si Si Si Si Si Si Si Si Si H H Si Si Si Si Si Si Si Si Si Si Si Si Si Si Si Si Si Si Si Si Si Si Si Si H H Co B Co Co B Co Co B Co Co B Co Co B Co Co B Co Co B Co Co B Co Co B Co Co B Co Co B Co Co B Co Co B Co Co B Co Co B Co Co B Co Co B Co Co B Co Co B Co Co B Co Co B Co Co B Co Co B Co Co B Co Co B Co Co B Co Co B Co Co B Co", "substrate_atoms": 78, "positions_from_the_learned_potential_A": [[-3.83, 6.79, 8.24], [-1.91, 5.45, 8.24], [-5.75, 4.08, 10.14], [-3.83, 8.15, 10.14], [-3.84, 6.79, 12.05], [-1.92, 5.44, 12.06], [-1.92, 9.5, 13.97], [-3.84, 8.15, 13.97], [-3.84, 6.79, 15.89], [-1.92, 5.43, 15.89], [-5.76, 4.07, 17.81], [-3.84, 8.15, 17.81], [-3.84, 6.79, 19.73], [-1.92, 5.43, 19.73], [-1.92, 9.5, 21.65], [-3.84, 8.15, 21.65], [-3.84, 6.79, 23.57], [-1.92, 5.43, 23.57], [-1.94, 9.5, 25.49], [-3.86, 8.19, 25.42], [-3.9, 6.7, 27.19], [-1.95, 5.42, 27.2], [-1.89, 9.3, 29.14], [-3.83, 7.83, 29.17], [-3.83, 7.65, 7.03], [-1.91, 4.58, 7.03], [0.01, 1.35, 8.24], [-5.75, 5.45, 8.24], [1.93, 4.08, 10.14], [0.01, 2.72, 10.14], [0.0, 1.36, 12.05], [-5.76, 5.44, 12.06], [1.92, 4.07, 13.97], [0.0, 2.72, 13.97], [0.0, 1.36, 15.89], [-5.76, 5.43, 15.89], [1.92, 4.07, 17.81], [0.0, 2.72, 17.81], [-0.0, 1.36, 19.73], [-5.76, 5.43, 19.73], [1.92, 4.07, 21.65], [0.0, 2.72, 21.65], [0.0, 1.36, 23.57], [-5.76, 5.43, 23.57], [1.94, 4.12, 25.53], [0.03, 2.74, 25.48], [-0.02, 1.52, 27.47], [-5.84, 5.46, 27.39], [3.17, 4.68, 29.58], [-0.39, 2.71, 29.58], [0.01, 2.22, 7.03], [-5.75, 4.58, 7.03], [0.01, 6.79, 8.24], [1.93, 5.45, 8.24], [-1.91, 4.08, 10.14], [-3.83, 2.72, 10.14], [0.0, 6.79, 12.05], [1.92, 5.44, 12.06], [-1.92, 4.07, 13.97], [0.0, 8.15, 13.97], [-0.0, 6.79, 15.89], [1.92, 5.43, 15.89], [-1.92, 4.07, 17.81], [-3.84, 2.72, 17.81], [-0.0, 6.79, 19.73], [1.92, 5.43, 19.73], [-1.92, 4.07, 21.65], [-3.84, 2.72, 21.65], [0.0, 6.79, 23.57], [1.92, 5.43, 23.57], [-1.93, 3.99, 25.41], [-0.02, 8.1, 25.55], [0.01, 6.67, 27.47], [2.04, 5.43, 27.51], [-1.98, 4.47, 29.28], [-0.45, 7.21, 29.73], [0.01, 7.65, 7.03], [1.93, 4.58, 7.03], [0.16, 2.37, 40.97], [-1.9, 2.17, 40.71], [-1.4, 4.24, 40.45], [-3.21, 3.01, 39.35], [1.12, 6.44, 39.09], [-0.93, 2.16, 38.82], [-1.48, 4.13, 37.73], [0.3, 5.28, 37.47], [0.8, 7.35, 37.2], [-1.01, 2.05, 36.11], [-0.52, 4.12, 35.84], [-2.57, 3.92, 35.58], [0.72, 7.24, 34.49], [-1.34, 2.96, 34.22], [-0.84, 5.03, 33.96], [-2.65, 3.8, 32.86], [-2.16, 1.8, 32.6], [-0.37, 2.95, 32.34], [-0.92, 4.92, 31.24], [0.86, 6.07, 30.98], [-2.48, 2.71, 30.71], [-3.68, 5.09, 40.97], [-5.74, 4.88, 40.71], [-5.24, 6.95, 40.45], [-7.05, 5.73, 39.35], [-2.72, 9.16, 39.09], [-4.77, 4.88, 38.82], [-5.32, 6.84, 37.73], [-3.54, 8.0, 37.47], [-3.04, 10.06, 37.2], [-4.85, 4.77, 36.11], [-4.36, 6.84, 35.84], [-6.41, 6.63, 35.58], [-3.12, 9.95, 34.49], [-5.18, 5.68, 34.22], [-4.68, 7.74, 33.96], [-6.49, 6.52, 32.86], [-6.0, 4.52, 32.6], [-4.21, 5.67, 32.34], [-4.76, 7.63, 31.24], [-2.98, 8.79, 30.98], [-6.33, 5.42, 30.71], [0.16, 6.45, 40.97], [-1.9, 6.24, 40.71], [-1.4, 8.31, 40.45], [-3.21, 7.09, 39.35], [-2.72, 5.08, 39.09], [-0.93, 6.24, 38.82], [-1.48, 8.2, 37.73], [-3.54, 3.92, 37.47], [-3.04, 5.99, 37.2], [-1.01, 6.12, 36.11], [-0.52, 8.19, 35.84], [-2.57, 7.99, 35.58], [-3.12, 5.88, 34.49], [-1.34, 7.03, 34.22], [-4.68, 3.67, 33.96], [-2.65, 7.88, 32.86], [-2.16, 5.87, 32.6], [-0.37, 7.03, 32.34], [-4.76, 3.56, 31.24], [-2.98, 4.71, 30.98], [-2.48, 6.78, 30.71], [-3.68, 9.16, 40.97], [1.94, 3.53, 40.71], [2.44, 5.6, 40.45], [0.63, 4.37, 39.35], [1.12, 2.37, 39.09], [-4.77, 8.95, 38.82], [2.36, 5.48, 37.73], [0.3, 1.21, 37.47], [0.8, 3.28, 37.2], [-4.85, 8.84, 36.11], [3.32, 5.48, 35.84], [1.27, 5.27, 35.58], [0.72, 3.16, 34.49], [2.5, 4.32, 34.22], [-0.84, 0.96, 33.96], [1.19, 5.16, 32.86], [1.68, 3.16, 32.6], [-4.21, 9.74, 32.34], [-0.92, 0.84, 31.24], [0.86, 2.0, 30.98], [1.36, 4.07, 30.71]], "relaxed_positions_A": [[-3.83, 6.79, 8.24], [-1.91, 5.45, 8.24], [-5.75, 4.08, 10.14], [-3.83, 8.15, 10.14], [-3.84, 6.79, 12.05], [-1.92, 5.44, 12.06], [-1.92, 9.5, 13.97], [-3.84, 8.15, 13.97], [-3.84, 6.79, 15.89], [-1.92, 5.43, 15.89], [-5.76, 4.07, 17.81], [-3.84, 8.15, 17.81], [-3.84, 6.79, 19.73], [-1.92, 5.43, 19.73], [-1.92, 9.5, 21.65], [-3.84, 8.15, 21.65], [-3.84, 6.79, 23.57], [-1.92, 5.43, 23.57], [-1.93, 9.5, 25.47], [-3.87, 8.21, 25.39], [-3.87, 6.69, 27.11], [-1.94, 5.39, 27.18], [-2.01, 9.46, 29.12], [-3.59, 7.7, 29.12], [-3.83, 7.65, 7.03], [-1.91, 4.58, 7.03], [0.01, 1.35, 8.24], [-5.75, 5.45, 8.24], [1.93, 4.08, 10.14], [0.01, 2.72, 10.14], [0.0, 1.36, 12.05], [-5.76, 5.44, 12.06], [1.92, 4.07, 13.97], [0.0, 2.72, 13.97], [0.0, 1.36, 15.89], [-5.76, 5.43, 15.89], [1.92, 4.07, 17.81], [0.0, 2.72, 17.81], [0.0, 1.36, 19.73], [-5.76, 5.43, 19.73], [1.92, 4.07, 21.65], [0.0, 2.72, 21.65], [0.0, 1.36, 23.57], [-5.76, 5.43, 23.57], [1.93, 4.14, 25.54], [0.04, 2.73, 25.49], [-0.03, 1.57, 27.53], [-5.84, 5.51, 27.32], [3.18, 4.53, 29.68], [-0.38, 2.74, 29.7], [0.01, 2.22, 7.03], [-5.75, 4.58, 7.03], [0.01, 6.79, 8.24], [1.93, 5.45, 8.24], [-1.91, 4.08, 10.14], [-3.83, 2.72, 10.14], [0.0, 6.79, 12.05], [1.92, 5.44, 12.06], [-1.92, 4.07, 13.97], [0.0, 8.15, 13.97], [0.0, 6.79, 15.89], [1.92, 5.43, 15.89], [-1.92, 4.07, 17.81], [-3.84, 2.72, 17.81], [0.0, 6.79, 19.73], [1.92, 5.43, 19.73], [-1.92, 4.07, 21.65], [-3.84, 2.72, 21.65], [0.0, 6.79, 23.57], [1.92, 5.43, 23.57], [-1.93, 3.96, 25.39], [-0.02, 8.08, 25.57], [0.02, 6.64, 27.51], [2.08, 5.4, 27.57], [-2.11, 4.64, 29.35], [-0.41, 7.12, 29.8], [0.01, 7.65, 7.03], [1.93, 4.58, 7.03], [0.15, 2.39, 40.99], [-1.9, 2.19, 40.72], [-1.41, 4.26, 40.46], [-3.21, 3.03, 39.37], [1.12, 6.46, 39.1], [-0.94, 2.18, 38.84], [-1.49, 4.15, 37.74], [0.3, 5.3, 37.48], [0.79, 7.37, 37.22], [-1.01, 2.07, 36.12], [-0.52, 4.14, 35.86], [-2.58, 3.94, 35.59], [0.73, 7.27, 34.5], [-1.33, 2.98, 34.25], [-0.86, 5.04, 33.97], [-2.68, 3.82, 32.92], [-2.18, 1.81, 32.57], [-0.41, 2.96, 32.39], [-0.78, 5.0, 31.09], [0.95, 6.1, 31.05], [-2.45, 2.78, 30.72], [-3.69, 5.11, 40.99], [-5.74, 4.9, 40.72], [-5.25, 6.97, 40.46], [-7.06, 5.75, 39.37], [-2.72, 9.17, 39.1], [-4.78, 4.9, 38.84], [-5.33, 6.86, 37.74], [-3.54, 8.01, 37.48], [-3.05, 10.08, 37.22], [-4.86, 4.79, 36.12], [-4.36, 6.85, 35.86], [-6.42, 6.65, 35.59], [-3.12, 9.99, 34.48], [-5.16, 5.71, 34.28], [-4.7, 7.76, 33.97], [-6.5, 6.53, 32.9], [-6.03, 4.48, 32.54], [-4.28, 5.67, 32.36], [-4.69, 7.65, 31.13], [-2.95, 8.76, 31.15], [-6.44, 5.39, 30.79], [0.15, 6.47, 40.99], [-1.9, 6.26, 40.72], [-1.41, 8.33, 40.46], [-3.21, 7.11, 39.37], [-2.72, 5.1, 39.1], [-0.94, 6.26, 38.84], [-1.49, 8.22, 37.74], [-3.54, 3.94, 37.48], [-3.05, 6.01, 37.22], [-1.01, 6.14, 36.12], [-0.52, 8.21, 35.86], [-2.58, 8.01, 35.59], [-3.12, 5.91, 34.48], [-1.31, 7.06, 34.28], [-4.71, 3.68, 33.97], [-2.65, 7.86, 32.91], [-2.17, 5.79, 32.55], [-0.41, 7.03, 32.39], [-4.78, 3.56, 31.12], [-3.02, 4.74, 31.15], [-2.45, 6.7, 30.75], [-3.69, 9.18, 40.99], [1.94, 3.55, 40.72], [2.43, 5.61, 40.46], [0.63, 4.39, 39.37], [1.12, 2.39, 39.1], [-4.78, 8.97, 38.84], [2.35, 5.5, 37.74], [0.3, 1.23, 37.48], [0.79, 3.29, 37.22], [-4.86, 8.86, 36.12], [3.32, 5.5, 35.86], [1.26, 5.29, 35.59], [0.73, 3.2, 34.49], [2.51, 4.35, 34.27], [-0.86, 0.96, 33.98], [1.19, 5.19, 32.88], [1.66, 3.11, 32.53], [-4.27, 9.73, 32.37], [-0.91, 0.91, 31.21], [0.96, 1.99, 31.1], [1.33, 4.0, 30.77]], "largest_force_eV_per_A": 0.046}, "notes_on_the_results": {"warnings": ["Alone, the slab of Si has states deep in its gap, as a face that isn't fully reconstructed does. Its bare levels, the dipole and the work may therefore be far from a real surface's, and so may the line-up where the crystals hardly bond.", "The joined cell has rearranged, moving an atom of Si in Si by 1.4 Å, and another search could end elsewhere."]}, "run_times": ["structure search with the learned potential PET-MAD and D3 (162 atoms): 348 s on 16 vCPUs (AMD EPYC).", "r²SCAN+rVV10 potentials and edges of a bulk crystal in our DFT code (2 atoms): 5 s on 16 vCPUs (Intel Xeon).", "HSE06 band edges of a bulk crystal in our DFT code (2 atoms): 6 s on 16 vCPUs (Intel Xeon).", "r²SCAN+rVV10 relaxation of a slab in our DFT code, 3 runs (78 to 162 atoms): 60 to 2,169 s each on 16 vCPUs (AMD EPYC, Intel Xeon).", "r²SCAN+rVV10 single point of a slab in our DFT code (162 atoms): 1,125 s on 60 vCPUs (Intel Xeon).", "r²SCAN+rVV10 single point of a slab in our DFT code, 2 runs (78 to 84 atoms): 84 to 290 s each on 16 vCPUs (AMD EPYC, Intel Xeon)."]}